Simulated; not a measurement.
{"material": "F-43m BP(100) on P6₃mc CdSe(10-10)", "family": "junctions of semiconductors and insulators", "design": {"substrate": "CdSe", "film": "BP", "fit": 1}, "method": "One abrupt interface between two stoichiometric slabs in vacuum, at 0 K, with the film strained to the substrate. Indices are on the axes of each space group's standard setting. Each crystal was relaxed beforehand in r²SCAN+rVV10 in VASP. The learned potential PET-MAD ranked its faces and endings, and with D3 chose the arrangement, and but for magnetic metals and some other magnets set the film's thinning and inner displacements and each slab's far face, which DFT holds as they are. r²SCAN+rVV10 in our DFT code (PAW, 480 eV, dipole correction) relaxed up to 6 Å on each side of the interface, and the same atoms of each slab alone, for up to three pairs of endings. The values are those of the pair with the highest work of separation less the cost of its two cuts, which is the potential's less what the bare slabs gain in DFT. Band edges are those of the unstrained bulk crystals in HSE06, plus any spin–orbit shift from r²SCAN in VASP, lined up by the atoms' potentials in each slab's middle, and followed to the interface along any field there.", "check_against_measurements": {"summary": "The valence offsets were compared with published measurements on 103 pairs, whatever face was measured, and the conduction offsets on 40, many of them derived from measured gaps. They were 0.91 and 0.93 eV off (root mean square). Half of the valence offsets were within 0.38 eV, but 19 missed by over 1 eV, and the worst by 3.9 eV. Sorted afterwards, those with a face that is said to be made neutral by a partly filled plane, or with a warning of a field, did no better than predicting no change, and those with a gap of over 6 eV were about 1.2 eV off. The work and the dipole are unchecked. About a fifth of the library was added after this comparison: most of its magnets, ordered alloys and semimetals, every crystal of over 24 atoms, and those with Pr, Nd or a noble gas.", "properties": {"valence offset": {"bar": "missed, with a mean error in a change of 0.92 eV, against a bar of 0.35 and 1.76 for predicting no change", "least_change_taken_as_resolved": "0.95 eV"}, "conduction offset": {"bar": "missed, with a mean error in a change of 0.70 eV, against a bar of 0.35 and 1.42 for predicting no change", "least_change_taken_as_resolved": "0.95 eV"}}}, "known_limit": "Our DFT code often warns that a k-mesh, which is shifted off Γ, lacks the crystal's symmetry. For 107 bulk crystals with that warning, the HSE06 gaps were within 0.1 eV of VASP's. Its effect on the slabs is untested.", "warnings": ["Nothing tests how far the two crystals would react in time, or whether this interface could be grown. Other faces, endings or oxygen contents can give very different values."], "caution": "Some of these results are doubtful; see the notes after them.", "substrate": {"formula": "CdSe", "space_group": "P6_3mc", "lattice_lengths_A": [4.328, 4.328, 7.049], "face": "(10-10)", "cells_in_the_ending": 1, "outer_planes_before_relaxing": "CdSe, CdSe at 1.2 Å", "on_the_relaxed_bare_face": "each element's outermost atom lies at a depth of 0.0 Å for Se and 0.8 Å for Cd", "hse06_gap_eV": 1.46, "r2scan_rvv10_gap_without_spin_orbit_coupling_eV": 1.08, "spin_orbit_coupling_included": true, "bare_ionisation_energy_eV": 6.23, "bare_electron_affinity_eV": 4.77}, "film": {"formula": "BP", "space_group": "F-43m", "lattice_lengths_A": [4.527, 4.527, 4.527], "face": "(100)", "cells_in_the_ending": 2, "outer_planes_before_relaxing": "P, B₂ at 1.1 Å, P₂ at 2.3 Å", "on_the_relaxed_bare_face": "each element's outermost atom lies at a depth of 0.0 Å for P and 1.4 Å for B", "note": "The lattice lengths are the unstrained crystal's, and the bare levels the strained film's.", "hse06_gap_eV": 1.95, "r2scan_rvv10_gap_without_spin_orbit_coupling_eV": 1.38, "spin_orbit_coupling_included": false, "bare_ionisation_energy_eV": 6.16, "bare_electron_affinity_eV": 4.21}, "fit": "6 cells of BP(100) on 2 of CdSe(10-10), with [010] along [1-210], in 61.0 Å² and 168 atoms; the film is strained by +3.8% and −4.4% in the plane and +0.6% along its normal", "values": {"valence_offset_eV": 0.87, "conduction_offset_eV": 1.36, "work_of_separation_J_per_m2": 1.52, "shortest_distance_across_A": 2.04, "interface_dipole_eV": 0.8, "alignment": "staggered (type II), with the lower conduction edge in CdSe and the higher valence edge in BP"}, "standard_errors": {"valence_offset_eV": 0.2, "conduction_offset_eV": 0.2, "interface_dipole_eV": 0.2}, "definitions": {"valence_offset_eV": "The film's valence edge less the substrate's.", "conduction_offset_eV": "The film's conduction edge less the substrate's.", "work_of_separation_J_per_m2": "The energy to part the interface into two relaxed slabs, with the film still strained.", "shortest_distance_across_A": "The shortest distance between an atom of the substrate and one of the film.", "interface_dipole_eV": "How far joining raises the film's levels against the substrate's, from where a common vacuum level puts them.", "standard_errors": "Rough allowances for tied endings, a field in a slab, charge in r²SCAN's bands or a semimetal's gap on the k-mesh. They aren't statistical, and leave out the method's own error."}, "search": ["the learned potential PET-MAD, with D3's dispersion, relaxed 32 placings of 2 pairs of endings, and has a work of separation of 1.19 J/m² for this one", "CdSe ends, before relaxing and in one cell of its face, in CdSe, CdSe at 1.2 Å", "BP(100) is made neutral by a partly filled outer plane, and ends, before relaxing and in 2 cells of its face, in P, B₂ at 1.1 Å, P₂ at 2.3 Å"], "other_endings": ["in the same DFT with BP ending in B, P₂ at 1.1 Å, B₂ at 2.3 Å, which ranks 0.79 J/m² behind: valence offset +0.35 eV, conduction offset +0.84 eV, dipole −0.41 eV and work of separation 1.18 J/m², with a bare ionisation energy of 5.47 eV for BP and B–Se nearest across (its joined cell's furthest atom, of Cd, moved 1.86 Å; less sure, for states deep in a bare slab's gap and a rearranged joined cell)"], "bonding": "shortest distance across 2.04 Å (B–Se, the film's atom first); contacts within 1.17 times their covalent radii and 0.7 Å of both atoms' shortest: B–Se 6.6 per nm² at 2.04–2.08 Å, B–Cd 3.3 per nm² at 2.38–2.56 Å, P–Cd 6.6 per nm² at 2.47–2.64 Å", "structure": {"cell_A": [[4.328, 0.0, 0.0], [0.0, 14.097, 0.0], [0.0, 0.0, 57.6]], "symbols": "Cd Se Cd Se Cd Se Cd Se Cd Se Cd Se Cd Se Cd Se Cd Se Cd Se Cd Se Cd Se Cd Se Cd Se Cd Se Cd Se Cd Se Cd Se Cd Se Cd Se Cd Se Cd Se Cd Se Cd Se P B B P P B B P P B B P P B B P P B B P P B B P P B B P P B B P P B B P P B B P P B B P P B B P P B B P P B B P P B B P P B B P P B B P P B B P P B B P P B B P P B B P P B B P P B B P P B B P P B B P P B B P P B B P P B B P P B B P P B B P", "substrate_atoms": 48, "positions_from_the_learned_potential_A": [[2.17, 6.54, 7.46], [2.16, 4.15, 6.62], [0.0, 3.52, 7.97], [0.0, 0.8, 8.09], [0.0, 7.0, 10.61], [4.33, 4.35, 10.52], [2.16, 3.52, 11.8], [2.16, 0.87, 11.8], [2.16, 7.05, 14.3], [2.16, 4.39, 14.3], [0.0, 3.52, 15.55], [0.0, 0.87, 15.55], [4.33, 7.05, 18.05], [4.33, 4.39, 18.05], [2.16, 3.52, 19.3], [2.16, 0.87, 19.3], [2.16, 7.05, 21.79], [2.16, 4.39, 21.79], [4.32, 3.52, 22.96], [0.01, 0.91, 23.1], [0.37, 6.56, 25.62], [0.22, 3.98, 25.53], [2.66, 3.74, 27.38], [2.93, 13.26, 27.91], [2.17, 13.58, 7.46], [2.16, 11.2, 6.62], [0.0, 10.57, 7.97], [0.0, 7.85, 8.09], [0.0, 14.05, 10.61], [4.33, 11.4, 10.52], [2.16, 10.57, 11.8], [2.16, 7.92, 11.8], [2.16, 14.1, 14.3], [2.16, 11.44, 14.3], [0.0, 10.57, 15.55], [0.0, 7.92, 15.55], [4.33, 14.1, 18.05], [4.33, 11.44, 18.05], [2.16, 10.57, 19.3], [2.16, 7.92, 19.3], [2.16, 14.1, 21.79], [2.16, 11.44, 21.79], [0.02, 10.42, 22.88], [0.03, 7.8, 23.3], [0.08, 0.65, 25.77], [3.84, 12.08, 24.86], [1.72, 11.38, 26.09], [3.13, 8.79, 27.98], [2.99, 3.94, 50.98], [2.24, 3.09, 49.51], [3.77, 4.76, 49.51], [0.84, 3.92, 48.49], [3.0, 6.27, 48.56], [4.11, 7.41, 47.36], [1.89, 5.13, 47.37], [3.0, 3.92, 46.25], [0.84, 6.27, 46.21], [1.92, 2.75, 45.09], [4.08, 5.1, 45.09], [0.84, 3.92, 43.95], [3.0, 6.27, 43.95], [4.08, 2.75, 42.82], [1.92, 5.1, 42.82], [3.0, 3.92, 41.68], [0.84, 6.27, 41.68], [1.92, 7.45, 40.54], [4.08, 5.1, 40.54], [0.84, 3.92, 39.4], [3.0, 6.27, 39.4], [4.08, 7.45, 38.26], [1.92, 5.1, 38.26], [3.0, 3.92, 37.12], [0.84, 6.27, 37.12], [1.92, 2.75, 35.98], [4.08, 5.1, 35.98], [0.84, 3.92, 34.85], [3.0, 6.27, 34.85], [4.1, 7.44, 33.72], [1.93, 5.08, 33.71], [3.01, 3.92, 32.54], [0.85, 6.25, 32.57], [1.95, 7.42, 31.47], [4.1, 5.1, 31.41], [0.84, 3.98, 30.18], [3.03, 6.27, 30.25], [4.17, 7.49, 29.21], [1.91, 5.21, 29.09], [1.13, 6.64, 28.04], [2.99, 13.34, 50.98], [2.24, 12.49, 49.51], [3.77, 0.06, 49.51], [0.84, 13.32, 48.49], [3.0, 1.58, 48.56], [4.11, 2.71, 47.36], [1.89, 0.43, 47.37], [3.0, 13.32, 46.25], [0.84, 1.57, 46.21], [1.92, 12.14, 45.09], [4.08, 0.4, 45.09], [0.84, 13.32, 43.95], [3.0, 1.57, 43.95], [4.08, 12.14, 42.82], [1.92, 0.4, 42.82], [3.0, 13.32, 41.68], [0.84, 1.57, 41.68], [1.92, 2.75, 40.54], [4.08, 0.4, 40.54], [0.84, 13.32, 39.4], [3.0, 1.57, 39.4], [4.08, 2.75, 38.26], [1.92, 0.4, 38.26], [3.0, 13.32, 37.12], [0.84, 1.57, 37.12], [1.92, 12.14, 35.98], [4.08, 0.4, 35.98], [0.84, 13.32, 34.85], [3.0, 1.57, 34.85], [4.08, 2.75, 33.69], [1.91, 0.41, 33.71], [2.99, 13.33, 32.58], [0.84, 1.58, 32.54], [1.92, 2.76, 31.38], [4.07, 0.38, 31.43], [0.81, 13.31, 30.28], [3.01, 1.56, 30.26], [4.22, 2.62, 29.18], [1.88, 0.4, 29.14], [1.03, 1.7, 27.92], [2.99, 8.64, 50.98], [2.24, 7.79, 49.51], [3.77, 9.46, 49.51], [0.84, 8.62, 48.49], [3.0, 10.97, 48.56], [4.11, 12.11, 47.36], [1.89, 9.83, 47.37], [3.0, 8.62, 46.25], [0.84, 10.97, 46.21], [1.92, 7.45, 45.09], [4.08, 9.8, 45.09], [0.84, 8.62, 43.95], [3.0, 10.97, 43.95], [4.08, 7.45, 42.82], [1.92, 9.8, 42.82], [3.0, 8.62, 41.68], [0.84, 10.97, 41.68], [1.92, 12.14, 40.54], [4.08, 9.8, 40.54], [0.84, 8.62, 39.4], [3.0, 10.97, 39.4], [4.08, 12.14, 38.26], [1.92, 9.8, 38.26], [3.0, 8.62, 37.12], [0.84, 10.97, 37.12], [1.92, 7.45, 35.98], [4.08, 9.8, 35.98], [0.84, 8.62, 34.85], [3.0, 10.97, 34.85], [4.07, 12.16, 33.72], [1.92, 9.8, 33.72], [3.01, 8.61, 32.6], [0.83, 10.99, 32.6], [1.89, 12.17, 31.47], [4.08, 9.8, 31.49], [0.86, 8.61, 30.42], [2.96, 10.98, 30.37], [4.04, 12.07, 29.18], [1.87, 9.79, 29.3], [0.58, 10.63, 28.15]], "relaxed_positions_A": [[2.17, 6.54, 7.46], [2.16, 4.15, 6.62], [0.0, 3.52, 7.97], [0.0, 0.8, 8.09], [0.0, 7.0, 10.61], [4.33, 4.35, 10.52], [2.16, 3.52, 11.8], [2.16, 0.87, 11.8], [2.16, 7.05, 14.3], [2.16, 4.39, 14.3], [0.0, 3.52, 15.55], [0.0, 0.87, 15.55], [4.33, 7.05, 18.05], [4.33, 4.39, 18.05], [2.16, 3.52, 19.3], [2.16, 0.87, 19.3], [2.16, 7.05, 21.79], [2.16, 4.39, 21.79], [4.31, 3.52, 22.98], [0.01, 0.9, 23.09], [0.29, 6.58, 25.65], [0.27, 3.99, 25.51], [2.72, 3.71, 27.42], [2.94, 13.29, 27.91], [2.17, 13.58, 7.46], [2.16, 11.2, 6.62], [0.0, 10.57, 7.97], [0.0, 7.85, 8.09], [0.0, 14.05, 10.61], [4.33, 11.4, 10.52], [2.16, 10.57, 11.8], [2.16, 7.92, 11.8], [2.16, 14.1, 14.3], [2.16, 11.44, 14.3], [0.0, 10.57, 15.55], [0.0, 7.92, 15.55], [4.33, 14.1, 18.05], [4.33, 11.44, 18.05], [2.16, 10.57, 19.3], [2.16, 7.92, 19.3], [2.16, 14.1, 21.79], [2.16, 11.44, 21.79], [0.02, 10.41, 22.89], [0.02, 7.79, 23.27], [0.06, 0.64, 25.8], [3.94, 12.07, 24.86], [1.82, 11.41, 26.12], [3.1, 8.72, 27.99], [3.01, 3.95, 51.0], [2.26, 3.1, 49.53], [3.79, 4.77, 49.52], [0.86, 3.93, 48.5], [3.03, 6.29, 48.57], [4.13, 7.42, 47.38], [1.92, 5.14, 47.38], [3.02, 3.94, 46.26], [0.86, 6.28, 46.23], [1.94, 2.76, 45.11], [4.11, 5.11, 45.11], [0.86, 3.93, 43.97], [3.03, 6.28, 43.97], [4.11, 2.76, 42.83], [1.94, 5.11, 42.83], [3.03, 3.93, 41.69], [0.86, 6.28, 41.69], [1.94, 7.46, 40.55], [4.11, 5.11, 40.55], [0.86, 3.93, 39.41], [3.03, 6.28, 39.41], [4.11, 7.46, 38.28], [1.94, 5.11, 38.28], [3.03, 3.93, 37.14], [0.86, 6.28, 37.14], [1.94, 2.76, 36.0], [4.11, 5.11, 36.0], [0.86, 3.93, 34.86], [3.03, 6.28, 34.86], [4.12, 7.45, 33.73], [1.95, 5.1, 33.72], [3.03, 3.94, 32.56], [0.88, 6.26, 32.58], [1.98, 7.43, 31.48], [4.13, 5.11, 31.42], [0.87, 3.99, 30.2], [3.07, 6.28, 30.27], [4.2, 7.48, 29.22], [1.96, 5.21, 29.11], [1.16, 6.64, 28.03], [3.01, 13.35, 51.0], [2.26, 12.5, 49.53], [3.79, 0.07, 49.52], [0.86, 13.33, 48.5], [3.03, 1.59, 48.57], [4.13, 2.73, 47.38], [1.92, 0.44, 47.38], [3.02, 13.33, 46.26], [0.86, 1.59, 46.23], [1.94, 12.16, 45.11], [4.11, 0.41, 45.11], [0.86, 13.33, 43.97], [3.03, 1.58, 43.97], [4.11, 12.16, 42.83], [1.94, 0.41, 42.83], [3.03, 13.33, 41.69], [0.86, 1.58, 41.69], [1.94, 2.76, 40.55], [4.11, 0.41, 40.55], [0.86, 13.33, 39.41], [3.03, 1.58, 39.41], [4.11, 2.76, 38.28], [1.94, 0.41, 38.28], [3.03, 13.33, 37.14], [0.86, 1.58, 37.14], [1.94, 12.16, 36.0], [4.11, 0.41, 36.0], [0.86, 13.33, 34.86], [3.03, 1.58, 34.86], [4.11, 2.76, 33.71], [1.94, 0.42, 33.72], [3.01, 13.34, 32.59], [0.87, 1.59, 32.55], [1.95, 2.78, 31.39], [4.1, 0.4, 31.43], [0.84, 13.32, 30.27], [3.04, 1.58, 30.26], [4.24, 2.66, 29.18], [1.89, 0.43, 29.14], [1.05, 1.72, 27.9], [3.01, 8.65, 51.0], [2.26, 7.8, 49.53], [3.79, 9.47, 49.52], [0.86, 8.63, 48.5], [3.03, 10.99, 48.57], [4.13, 12.12, 47.38], [1.92, 9.84, 47.38], [3.02, 8.63, 46.26], [0.86, 10.98, 46.23], [1.94, 7.46, 45.11], [4.11, 9.81, 45.11], [0.86, 8.63, 43.97], [3.03, 10.98, 43.97], [4.11, 7.46, 42.83], [1.94, 9.81, 42.83], [3.03, 8.63, 41.69], [0.86, 10.98, 41.69], [1.94, 12.16, 40.55], [4.11, 9.81, 40.55], [0.86, 8.63, 39.41], [3.03, 10.98, 39.41], [4.11, 12.16, 38.28], [1.94, 9.81, 38.28], [3.03, 8.63, 37.14], [0.86, 10.98, 37.14], [1.94, 7.46, 36.0], [4.11, 9.81, 36.0], [0.86, 8.63, 34.86], [3.03, 10.98, 34.86], [4.1, 12.16, 33.73], [1.94, 9.81, 33.73], [3.03, 8.62, 32.61], [0.85, 11.0, 32.6], [1.92, 12.18, 31.46], [4.1, 9.82, 31.49], [0.88, 8.62, 30.41], [2.99, 10.99, 30.36], [4.09, 12.08, 29.16], [1.89, 9.8, 29.29], [0.6, 10.64, 28.14]], "largest_force_eV_per_A": 0.051}, "notes_on_the_results": {"warnings": ["Alone, the slab of BP has states deep in its gap, as a face that isn't fully reconstructed does. Its bare levels, the dipole and the work may therefore be far from a real surface's, and so may the line-up where the crystals hardly bond.", "In r²SCAN's narrower gaps the two crystals' bands overlap, so charge that passes between them may make the offsets too small.", "The joined cell has rearranged, moving an atom of Se in CdSe by 2.2 Å, and another search could end elsewhere.", "The crystals have begun to react or mix, and the values include that. These atoms have lost at least half of their shortest bonds to their own crystal, and are bonded to the other: 1 Cd of CdSe (from Se to P) and 1 Se of CdSe (from Cd to B)."]}, "run_times": ["structure search with the learned potential PET-MAD and D3 (168 atoms): 364 s on 16 vCPUs (Intel Xeon).", "r²SCAN+rVV10 potentials and edges of a bulk crystal in our DFT code, 2 runs (2 to 4 atoms): 6 s each on 16 vCPUs (AMD EPYC, Intel Xeon).", "HSE06 band edges of a bulk crystal in our DFT code, 2 runs (2 to 4 atoms): 7 to 26 s each on 16 vCPUs (Intel Xeon).", "r²SCAN+rVV10 relaxation of a slab in our DFT code, 5 runs (48 to 168 atoms): 70 to 1,506 s each on 16 vCPUs (AMD EPYC).", "r²SCAN+rVV10 single point of a slab in our DFT code, 5 runs (48 to 168 atoms): 45 to 312 s each on 16 vCPUs (AMD EPYC, Intel Xeon)."]}